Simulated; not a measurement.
{"series": "Ordered monolayers: R–SO₃H → RSO₃* + H*; bare monoclinic ZrO₂(-111); 4.51 molecules per nm²", "what_changes": "the tail", "about": "These values are gathered from the members' own records, and the series may have further members that aren't given here. A pair of members is compared in the methods that have both. The methods disagree on it if two put it in opposite orders, each by more than any stated margin, and it's otherwise too close to tell if one is within that margin. Signs are counted likewise. A percentage is null where the mean size is within the margin. Agreement between methods doesn't show that they're right.", "quantities": [{"quantity": "the energy of the equation, per molecule, in eV", "methods_and_checks": ["Plane-wave PAW DFT in VASP 6.6.1, at 0 K with no vibrations. rev-vdW-DF2 relaxed the structures, and r²SCAN+rVV10, optB88-vdW and BEEF-vdW are single points on those. These calculations missed our marks against measured monolayers, as their changes of work function are off by 69 to 87%, mostly too negative, and their energies are unchecked. A second, harder search of 55 random layers found a packing over 0.1 eV lower for 3 of them, by up to 0.3 eV (16%). It moved their changes of work function, which depend strongly on the packing, by about 0.14 eV (12%) on average, and by up to 1.6 eV."], "members": [{"member": "R = butyl", "rev-vdW-DF2": -2.48, "r²SCAN+rVV10": -2.79, "optB88-vdW": -2.74, "BEEF-vdW": -1.97}, {"member": "R = phenyl", "rev-vdW-DF2": -2.46, "r²SCAN+rVV10": -2.77, "optB88-vdW": -2.75, "BEEF-vdW": -1.88}, {"member": "R = octyl", "rev-vdW-DF2": -2.76, "r²SCAN+rVV10": -3.06, "optB88-vdW": -3.17, "BEEF-vdW": -2.14}, {"member": "R = dodecyl", "rev-vdW-DF2": -3.1, "r²SCAN+rVV10": -3.42, "optB88-vdW": -3.65, "BEEF-vdW": -2.34}, {"member": "R = octadecyl", "rev-vdW-DF2": -3.62, "r²SCAN+rVV10": -3.95, "optB88-vdW": -4.39, "BEEF-vdW": -2.65}], "agreement": {"margin": 0.1, "all methods": {"on_each_member's_sign": {"agree": 5, "disagree": 0}, "on_each_pair's_order": {"agree": 9, "disagree": 0, "too_close_to_tell": 1}}, "r²SCAN+rVV10 against rev-vdW-DF2": {"on_each_member's_sign": {"agree": 5, "disagree": 0}, "on_each_pair's_order": {"agree": 9, "disagree": 0, "too_close_to_tell": 1}, "mean_difference": -0.314, "mean_absolute_difference_as_percent_of_the_mean_size": 10.9, "mean_absolute_difference_in_changes_between_members_as_percent_of_their_mean_size": 2.4}, "optB88-vdW against rev-vdW-DF2": {"on_each_member's_sign": {"agree": 5, "disagree": 0}, "on_each_pair's_order": {"agree": 9, "disagree": 0, "too_close_to_tell": 1}, "mean_difference": -0.456, "mean_absolute_difference_as_percent_of_the_mean_size": 15.8, "mean_absolute_difference_in_changes_between_members_as_percent_of_their_mean_size": 43.5}, "BEEF-vdW against rev-vdW-DF2": {"on_each_member's_sign": {"agree": 5, "disagree": 0}, "on_each_pair's_order": {"agree": 9, "disagree": 0, "too_close_to_tell": 1}, "mean_difference": 0.688, "mean_absolute_difference_as_percent_of_the_mean_size": 23.9, "mean_absolute_difference_in_changes_between_members_as_percent_of_their_mean_size": 37.4}}}, {"quantity": "the change of work function, in eV", "methods_and_checks": ["Plane-wave PAW DFT in VASP 6.6.1, at 0 K with no vibrations. rev-vdW-DF2 relaxed the structures, and r²SCAN+rVV10, optB88-vdW and BEEF-vdW are single points on those. These calculations missed our marks against measured monolayers, as their changes of work function are off by 69 to 87%, mostly too negative, and their energies are unchecked. A second, harder search of 55 random layers found a packing over 0.1 eV lower for 3 of them, by up to 0.3 eV (16%). It moved their changes of work function, which depend strongly on the packing, by about 0.14 eV (12%) on average, and by up to 1.6 eV."], "members": [{"member": "R = butyl", "rev-vdW-DF2": -0.87, "r²SCAN+rVV10": -0.79, "optB88-vdW": -0.87, "BEEF-vdW": -0.72}, {"member": "R = phenyl", "rev-vdW-DF2": -1.38, "r²SCAN+rVV10": -1.32, "optB88-vdW": -1.38, "BEEF-vdW": -1.25}, {"member": "R = octyl", "rev-vdW-DF2": -0.48, "r²SCAN+rVV10": -0.39, "optB88-vdW": -0.47, "BEEF-vdW": -0.35}, {"member": "R = dodecyl", "rev-vdW-DF2": -0.44, "r²SCAN+rVV10": -0.35, "optB88-vdW": -0.43, "BEEF-vdW": -0.31}, {"member": "R = octadecyl", "rev-vdW-DF2": -0.4, "r²SCAN+rVV10": -0.31, "optB88-vdW": -0.39, "BEEF-vdW": -0.27}], "agreement": {"margin": 0.3, "all methods": {"on_each_member's_sign": {"agree": 4, "disagree": 0, "too_close_to_tell": 1}, "on_each_pair's_order": {"agree": 7, "disagree": 0, "too_close_to_tell": 3}}, "r²SCAN+rVV10 against rev-vdW-DF2": {"on_each_member's_sign": {"agree": 5, "disagree": 0}, "on_each_pair's_order": {"agree": 7, "disagree": 0, "too_close_to_tell": 3}, "mean_difference": 0.082, "mean_absolute_difference_as_percent_of_the_mean_size": 11.5, "mean_absolute_difference_in_changes_between_members_as_percent_of_their_mean_size": 2.9}, "optB88-vdW against rev-vdW-DF2": {"on_each_member's_sign": {"agree": 5, "disagree": 0}, "on_each_pair's_order": {"agree": 7, "disagree": 0, "too_close_to_tell": 3}, "mean_difference": 0.006, "mean_absolute_difference_as_percent_of_the_mean_size": 0.8, "mean_absolute_difference_in_changes_between_members_as_percent_of_their_mean_size": 1.3}, "BEEF-vdW against rev-vdW-DF2": {"on_each_member's_sign": {"agree": 4, "disagree": 0, "too_close_to_tell": 1}, "on_each_pair's_order": {"agree": 7, "disagree": 0, "too_close_to_tell": 3}, "mean_difference": 0.134, "mean_absolute_difference_as_percent_of_the_mean_size": 18.8, "mean_absolute_difference_in_changes_between_members_as_percent_of_their_mean_size": 1.7}}}]}